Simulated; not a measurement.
{"formula": "AgGeTe3", "space_group": "Cc", "property": "Bader charges", "method": {"name": "r²SCAN+rVV10, with Bader's analysis of the density", "program": "our DFT code", "known_error": "In our tests on over 100 crystals, our DFT code's and VASP's mean charges of an element differed by 0.01 e in the median, and by about 0.3 e at most, in perchlorates, where our DFT code's match a calculation with all the electrons."}, "notes": ["Sites are numbered by element in the order of the structure's list, and are given only where an element's atoms differ by 0.05 e or more.", "A Bader charge is not an oxidation state: in a salt it's usually smaller, and in an alloy it also counts how the atoms share the space.", "Our own script averages the atoms' charges, and gives any maximum of the density on a bond between two like atoms of a non-metal or metalloid to those atoms.", "The values leave out spin–orbit coupling.", "The remaining notes are on the crystal's structure and ground state.", "r²SCAN+rVV10 puts Cu's and Ag's filled d levels too high, so such a compound's gap is typically 0.6 to 1.1 eV too narrow, and can close.", "With spin–orbit coupling a gap in r²SCAN+rVV10 is usually too narrow, so it needn't be nearer the real one than the gap without."], "caution": "The crystal's structure or ground state is in some doubt; see the notes after the results.", "values": {"mean_charges_e": {"Ag": 0.14, "Ge": 0.4, "Te": -0.18}, "charges_of_unlike_sites_e": {"Te1": -0.22, "Te2": -0.13, "Te3": -0.21, "Te4": -0.26, "Te5": -0.26, "Te6": -0.01}, "mean_basin_volumes_Å3": {"Ag": 24.6, "Ge": 19.9, "Te": 36.5}}, "structure": {"cell": {"a": 7.287, "b": 12.81, "c": 13.409, "beta": 99.98}, "sites": [["Ag", "4a", 0, 0.0179, 0], ["Ag", "4a", 0.1588, 0.1795, 0.2516], ["Ge", "4a", 0.0095, 0.3044, 0.4962], ["Ge", "4a", 0.1515, 0.149, 0.7499], ["Te", "4a", 0.0166, 0.3315, 0.6897], ["Te", "4a", 0.1127, 0.4707, 0.4084], ["Te", "4a", 0.1495, 0.2051, 0.9386], ["Te", "4a", 0.2194, 0.1505, 0.4666], ["Te", "4a", 0.433, 0.4941, 0.6964], ["Te", "4a", 0.4947, 0.1234, 0.7135]], "relaxed_in": "r²SCAN+rVV10", "starting_structure": "a guess, made by putting other elements into another crystal's structure, and relaxing or resizing it with learned potentials"}, "ground_state": {"method": "r²SCAN+rVV10", "program": "our DFT code", "energy_above_hull_meV_per_atom": 3, "magnetic_order": "none"}, "notes_on_the_results": {"notes": ["The remaining notes are on the crystal's structure and ground state.", "The ground state's band edges weren't searched for again with spin–orbit coupling, so its gap with that may be too wide."]}, "run_times": {"this_property": ["Our DFT code, r²SCAN+rVV10 single point with Bader charges (20 atoms, 75 k-points): 44 s on 16 vCPUs (AMD EPYC)."]}}